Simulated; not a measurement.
{"series": "The cleavage of zinc-blende crystals on (3 1 1)", "what_changes": "the crystal", "about": "These values are gathered from the members' own records, and the series may have further members that aren't given here. A pair of members is compared in the methods that have both. The methods disagree on it if two put it in opposite orders, each by more than any stated margin, and it's otherwise too close to tell if one is within that margin. Signs are counted likewise. A percentage is null where the mean size is within the margin. Agreement between methods doesn't show that they're right.", "quantities": [{"quantity": "the rigid work of separation, in J/m²", "methods_and_checks": ["The work of separation is the energy to part the crystal at a cut, per unit area, and so is the sum of the two new faces' energies. The rigid one moves the two sides apart with no atom relaxed, and the traction is its slope with the opening. r²SCAN relaxed a member in VASP 6.6.1 (a patched build), and any other functional is a single point on its structures, strained to its own lattice but for HSE06 and r²SCAN+rVV10. On the cases calculated so far, the main method missed its check against published measurements, most of them taken from abstracts or at second hand: Griffith's toughness was off by 31% (0.18 MPa√m) at the median of 37 measured planes of brittle crystals, and too low in 25, and the order was right in 92% of the pairs whose measurements differ by over 30%. The plane of lowest toughness was one that is seen to cleave most readily in 36 of 47 crystals."], "members": [{"member": "GaAs", "note": "The cut's two faces differ, and charge or a field can pass between them through so thin a slab. The work may then depend on its thickness. The rigid cut has no gap, as is usual for a polar cut, whose work may be much lower with a stepped cut in a larger cell than was searched.", "r2SCAN": 3.16, "PBEsol": 3.04, "r2SCAN+rVV10": 3.43}, {"member": "InP", "note": "From either of two starts, a single point for PBEsol's value kept under half the moments of the state that it repeats, so it may be another magnetic state's. The clean slab relaxed without the dipole correction, though its faces' levels differ by 2.1 eV. With it its ions would move a little, and those levels with them. The cut's two faces differ, and charge or a field can pass between them through so thin a slab. The work may then depend on its thickness. The rigid cut has no gap, as is usual for a polar cut, whose work may be much lower with a stepped cut in a larger cell than was searched. r²SCAN gave no result in the wider cells, so a reconstruction may have been missed. Our computing time ended before its runs did. A form in a wider cell had already reached a work about 17% lower, on the coarser mesh. So the relaxed work isn't this plane's lowest, and no toughness is given.", "r2SCAN": 3.02, "PBEsol": 2.95, "r2SCAN+rVV10": 3.28}], "agreement": {"margin": 0.03, "all methods": {"on_each_member's_sign": {"agree": 2, "disagree": 0}, "on_each_pair's_order": {"agree": 1, "disagree": 0}}, "PBEsol against r2SCAN": {"on_each_member's_sign": {"agree": 2, "disagree": 0}, "on_each_pair's_order": {"agree": 1, "disagree": 0}, "mean_difference": -0.095, "mean_absolute_difference_as_percent_of_the_mean_size": 3.1, "mean_absolute_difference_in_changes_between_members_as_percent_of_their_mean_size": 35.7}, "r2SCAN+rVV10 against r2SCAN": {"on_each_member's_sign": {"agree": 2, "disagree": 0}, "on_each_pair's_order": {"agree": 1, "disagree": 0}, "mean_difference": 0.265, "mean_absolute_difference_as_percent_of_the_mean_size": 8.6, "mean_absolute_difference_in_changes_between_members_as_percent_of_their_mean_size": 7.1}}}, {"quantity": "the peak of the rigid traction, in GPa", "methods_and_checks": ["The work of separation is the energy to part the crystal at a cut, per unit area, and so is the sum of the two new faces' energies. The rigid one moves the two sides apart with no atom relaxed, and the traction is its slope with the opening. r²SCAN relaxed a member in VASP 6.6.1 (a patched build), and any other functional is a single point on its structures, strained to its own lattice but for HSE06 and r²SCAN+rVV10. On the cases calculated so far, the main method missed its check against published measurements, most of them taken from abstracts or at second hand: Griffith's toughness was off by 31% (0.18 MPa√m) at the median of 37 measured planes of brittle crystals, and too low in 25, and the order was right in 92% of the pairs whose measurements differ by over 30%. The plane of lowest toughness was one that is seen to cleave most readily in 36 of 47 crystals."], "members": [{"member": "GaAs", "note": "The cut's two faces differ, and charge or a field can pass between them through so thin a slab. The work may then depend on its thickness. The rigid cut has no gap, as is usual for a polar cut, whose work may be much lower with a stepped cut in a larger cell than was searched.", "r2SCAN": 21.5, "PBEsol": 20.2, "r2SCAN+rVV10": 22.0}, {"member": "InP", "note": "From either of two starts, a single point for PBEsol's value kept under half the moments of the state that it repeats, so it may be another magnetic state's. The clean slab relaxed without the dipole correction, though its faces' levels differ by 2.1 eV. With it its ions would move a little, and those levels with them. The cut's two faces differ, and charge or a field can pass between them through so thin a slab. The work may then depend on its thickness. The rigid cut has no gap, as is usual for a polar cut, whose work may be much lower with a stepped cut in a larger cell than was searched. r²SCAN gave no result in the wider cells, so a reconstruction may have been missed. Our computing time ended before its runs did. A form in a wider cell had already reached a work about 17% lower, on the coarser mesh. So the relaxed work isn't this plane's lowest, and no toughness is given.", "r2SCAN": 18.8, "PBEsol": 18.2, "r2SCAN+rVV10": 19.4}], "agreement": {"margin": 0.3, "all methods": {"on_each_member's_sign": {"agree": 2, "disagree": 0}, "on_each_pair's_order": {"agree": 1, "disagree": 0}}, "PBEsol against r2SCAN": {"on_each_member's_sign": {"agree": 2, "disagree": 0}, "on_each_pair's_order": {"agree": 1, "disagree": 0}, "mean_difference": -0.95, "mean_absolute_difference_as_percent_of_the_mean_size": 4.7, "mean_absolute_difference_in_changes_between_members_as_percent_of_their_mean_size": 25.9}, "r2SCAN+rVV10 against r2SCAN": {"on_each_member's_sign": {"agree": 2, "disagree": 0}, "on_each_pair's_order": {"agree": 1, "disagree": 0}, "mean_difference": 0.55, "mean_absolute_difference_as_percent_of_the_mean_size": 2.7, "mean_absolute_difference_in_changes_between_members_as_percent_of_their_mean_size": 3.7}}}]}